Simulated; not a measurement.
{"formula": "HfRuIn5", "space_group": "P4/mmm", "property": "orbital make-up of the electronic states", "method": {"name": "r²SCAN, with Löwdin's projections of the states", "program": "our DFT code", "known_error": "In our tests on 61 crystals, our DFT code and VASP agreed within 0.05 eV on a centre and 1 point on a share nine times in ten, but another choice of orbitals often changes a share by 10 to 60% of itself, and typically moves a centre by 0.1 eV, or by 0.3 for an early metal's d and 0.7 for a metal's p."}, "notes": ["Our DFT code projects the states on free atoms' orbitals, made orthogonal by Löwdin's method, and our own script averages over energy, so counts and shares are approximate.", "A shell's centre is the mean energy of the middle 80% of its filled states, over all its element's atoms, and its marks are the means around their 10% and 90% points. Its count includes its share of the bonds, so a formally empty shell has one too.", "Energies are from the Fermi level, and states are counted down to −12 eV, or −17 for Hf 5d, In 5s and In 5p. A shell may have gaps between its marks, so its centre is a mean and needn't be a level. Weight in a distant band can pull a mark far out, and the centre too.", "Densities of states are of both spins, and are converged to about 5%, except beside narrow peaks and in dips. Those at the Fermi level are averaged over about 0.1 eV, so beside a steep edge they take in its tail.", "The rest of the states lies in shells that aren't named, such as most elements' outer s, or in no orbital, as between the atoms. Most metals' empty p shells aren't projected on, so their neighbours' counts and shares take in part of that weight.", "These states are calculated without spin–orbit coupling, which would split Hf 5d and In 5p."], "values": {"filled_shells": {"Hf 5d": {"electrons_per_atom": 3.2, "centre_eV": -2.4, "lower_mark_eV": -6.1, "upper_mark_eV": -0.5}, "Ru 4d": {"electrons_per_atom": 7.6, "centre_eV": -2.0, "lower_mark_eV": -4.0, "upper_mark_eV": -0.7}, "In 5s": {"electrons_per_atom": 1.0, "centre_eV": -6.19, "lower_mark_eV": -9.2, "upper_mark_eV": -2.8}, "In 5p": {"electrons_per_atom": 2.0, "centre_eV": -3.77, "lower_mark_eV": -8.0, "upper_mark_eV": -1.0}}, "states_at_the_fermi_level_per_eV_per_atom": 0.42, "mean_states_per_eV_per_atom_in_ranges_from_the_fermi_level": {"−1.5 to 0 eV": 0.59, "−0.3 to 0 eV": 0.44, "0 to 0.3 eV": 0.39, "0 to 1.5 eV": 0.52}, "shares_at_the_fermi_level_percent": {"In 5p": 36, "Ru 4d": 28, "Hf 5d": 24, "In 5s": 8, "the rest": 5}, "states_at_the_fermi_level_per_eV_per_atom_of_its_element": {"Hf 5d": 0.71, "Ru 4d": 0.82, "In 5s": 0.045, "In 5p": 0.21}}, "structure": {"cell": {"a": 4.538, "c": 7.303}, "sites": [["Hf", "1a", 0, 0, 0], ["Ru", "1b", 0, 0, 0.5], ["In", "1c", 0.5, 0.5, 0], ["In", "4i", 0, 0.5, 0.2957]], "relaxed_in": "r²SCAN", "starting_structure": "a guess, made by putting other elements into a known structure and scaling its cell"}, "ground_state": {"method": "r²SCAN", "program": "our DFT code", "energy_above_hull_meV_per_atom": 101, "magnetic_order": "none"}, "notes_on_the_results": {"notes": ["Within 1.5 eV of the Fermi level the density of states, per eV and atom and averaged over about 0.1 eV, is highest (1.06) at −1.30 eV. It stays above half of that from −1.78 to −1.02 eV, which reaches beyond those 1.5 eV. Within 1.5 eV of the Fermi level it is lowest (0.38) at +0.15 eV."]}, "run_times": {"this_property": ["Our DFT code, r²SCAN single point with density of states (7 atoms, 320 k-points, 2,025-point k-mesh for the density of states): 38 s on 4 vCPUs (AMD EPYC)."]}}